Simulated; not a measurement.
{"reaction": "YCl3 + SiHCl3 → Y(SiCl3)Cl2 + HCl", "what": "Silylation in the gas: the SiCl3 of SiHCl3 takes the place of Cl on Y, and that leaves with its H.", "about": "One reaction of two uncharged molecules in the gas. The first is a precursor for atomic layer or chemical vapour deposition, a fragment of one or the product of its earlier exchanges, and the other a co-reactant, etchant, by-product or radical that it may meet. Such reactions run where doses overlap, and are only analogues of those on a surface. The reaction was listed by rule, so the same pair may react faster in another way, and its molecules may never have been made. Each is taken as a monomer, though some, such as BH3 and many of Al's, dimerise. Formulas show which atoms are joined, and no multiple bonds.", "method": {"program": "PySCF 2.15.1, in Gaussian basis sets with density fitting. Elements beyond Kr have scalar-relativistic core potentials, and lighter ones no relativity.", "search": "The learned potential OrbMol-v2 searched each molecule's shapes, conformers and spins. It sought the path from random guesses with the bonds half made, and by drawing the free molecules together, and followed each saddle down on both sides. Isomers of one complex are taken to interconvert freely.", "structures": "The lowest few forms of each molecule and the lowest path's saddles were relaxed in ωB97X-D3(BJ), in def2-TZVP with def2-SVP on C and H. So were that path's intermediates, and the reactants' complex and the deepest one where the potential binds them by over 34 kJ/mol, in one whole spin. That functional also gave the harmonic vibrations (by finite differences), the dipoles, the Mayer bond orders and the Hirshfeld charges, whose free atoms are spherical, spin-restricted Hartree–Fock ones.", "energies": "Single points on those structures in def2-TZVPD, with no counterpoise correction. ωB97M-V is the main method, and each molecule has the spin that is lowest in it. Open shells are unrestricted, and so is a singlet saddle, pair's complex or molecule with a partly filled d shell, where ωB97X-D3(BJ) finds that lower. Those states were tested for stability only in that functional, from which the others start. The d⁰ molecules of Cr, Ru and Os were tested too, unless a doubt says otherwise, but are taken as open shells only where all four functionals prefer that by 8 kJ/mol or more, since exact exchange favours it. Other singlet molecules are restricted and untested. r²SCAN has no exact exchange, and usually puts barriers too low. Spin–orbit coupling is left out, but for the levels of free O, OH and halogen atoms, which are from separate first-order PBE0 runs in our DFT code.", "CCSD(T)": "On restricted Hartree–Fock orbitals with a frozen core, in def2-TZVPP, plus MP2's change on going to def2-QZVPP. It isn't extrapolated to a complete basis. Transition metals' outer s and p shells, and the d shells of Ga to Br and In to I, are correlated in these valence bases with no counterpoise correction, which overbinds their saddles and complexes (by up to 26 kJ/mol, or 39%, in a few tests in MP2).", "thermal_terms": "Ideal gases at 1 bar, of rigid rotors with unscaled harmonic vibrations, each in one conformer. The entropy of modes under about 100 cm⁻¹ is damped by Grimme's formula. All the methods share these terms.", "rates": "Transition-state theory from the free reactants over each saddle, with Eckart's tunnelling. That is in series with their meeting, as hard spheres 5 Å across, and with the products' parting, by detailed balance with such a meeting (or for a single product, with its falling apart at kT/h). They're forward rates, in the limit of high pressure, with any complex in a steady state. An error of 10 kJ/mol changes one eightfold at 300 °C. The shared entropies' error can be tenfold too, and isn't in the spread."}, "known_errors": ["Against measurements on small molecules, ωB97M-V missed three of our five marks. Its reaction enthalpies are off by 7 kJ/mol on average (8%) in 27 cases with no transition metal, which passed, and by 20 (24%) in 14 with one, which missed. Its 16 rates of abstraction are off threefold on average, which passed. Its 12 other rates are off twentyfold, and their changes between like cases by 106%, which missed. The worst are its only two of transition metals: Ti(NMe2)4 with NH3 is ten million times too slow, for no known reason, and Fe(CO)4 with H2, which changes spin, 20,000 times too fast. Its 20 activation energies are off by 7 kJ/mol (42%), which missed. In that order CCSD(T), which lacks that Ti case, is off by 6%, 16%, elevenfold, eightfold and 21%. Four more cases have no calculated rate. Nearly all the rates are of silanes and germanes, and none is of Mo, W, Ru, Rh or Ir, nor of an exchange between centres, a silylation, an addition to an oxo or a transfer of O.", "In 47 random cases with a rate, most of them small, a separate search from other random starts gave one over ten times higher in 1 (2%), by 300,000 times, and over ten times lower in 2.", "DFT refines only the potential's lowest saddle for a stage, unless that fails. "], "molecules": {"YCl3": {"spin": "singlet", "reacting_bonds": ["Y–Cl 2.43 Å, order 1.02"], "charges_e": ["Y +0.87"], "dipole_D": 0.06, "symmetry_number": 6}, "SiHCl3": {"spin": "singlet", "reacting_bonds": ["H–Si 1.47 Å, order 0.94"], "dipole_D": 0.83, "symmetry_number": 3}, "Y(SiCl3)Cl2": {"spin": "singlet", "reacting_bonds": ["Y–Si 2.80 Å, order 0.58"], "charges_e": ["Y +0.68"], "dipole_D": 1.1, "symmetry_number": 1}, "HCl": {"spin": "singlet", "reacting_bonds": ["H–Cl 1.28 Å, order 0.99"], "dipole_D": 1.26, "symmetry_number": 1}}, "reaction_enthalpy_at_298_K_kJ_mol": {"ωB97M-V": 148.0, "PW6B95-D3(BJ)": 141.5, "PBE0-D3(BJ)": 141.0, "r²SCAN-D4": 151.5, "CCSD(T)": 148.5, "range": "10.5 kJ/mol, 7% of their mean size", "signs": "agree"}, "of_which_zero_point_kJ_mol": -7.4, "reaction_entropy_at_298_K_J_mol_K": -6.3, "ωB97M-V_reaction_free_energy_at_1_bar_kJ_mol": {"100 °C": 151.1, "200 °C": 152.6, "300 °C": 154.1, "400 °C": 155.5}, "paths": [{"whole_spin": "singlet", "tries": 64, "path": "The lowest found. A lower one may exist.", "stages": [{"no_barrier": "On the potential the free products can fall together into the reactants' complex with no barrier. ωB97X-D3(BJ) single points at 21 places on that approach, from +2 to -235 kJ/mol over those molecules in their lowest spins, show none over 4 kJ/mol, though one between two of them wouldn't show, and that functional and basis tend to bind more than ωB97M-V does."}], "lowest_complexes_found": [{"what": "the reactants' complex", "enthalpy_over_the_free_reactants_at_298_K_kJ_mol": {"ωB97M-V": -59.3, "PW6B95-D3(BJ)": -61.7, "PBE0-D3(BJ)": -57.7, "r²SCAN-D4": -56.6, "range": "5.1 kJ/mol, 9% of their mean size", "signs": "agree"}, "entropy_at_298_K_J_mol_K": -160.7, "parting": ["Y–Cl 2.46 Å, order 0.94", "H–Si 1.46 Å, order 0.95"], "forming": ["Y–Si 3.53 Å, order 0.00", "H–Cl 3.07 Å, order 0.00"], "other_bonds_between_the_two": ["Y–Cl 2.91 Å, order 0.24", "Y–Cl 2.90 Å, order 0.24"], "charge_on_the_first_reactants_atoms_e": -0.37}]}], "rates": {"no_saddle": "The methods enter only by the reaction's free energy, so their agreement says nothing of the rate's error.", "°C": [100, 200, 300, 400], "log10_rate_constant_cm3_per_molecule_and_s": {"ωB97M-V": [-30.6, -26.2, -23.4, -21.4], "PW6B95-D3(BJ)": [-29.6, -25.5, -22.8, -20.8], "PBE0-D3(BJ)": [-29.6, -25.4, -22.7, -20.8], "r²SCAN-D4": [-31.1, -26.6, -23.7, -21.6], "CCSD(T)": [-30.6, -26.3, -23.4, -21.4], "range": [1.5, 1.2, 1.0, 0.8]}, "ωB97M-V_log10_chance_per_collision": [-21.0, -16.6, -13.8, -11.9], "ωB97M-V_limited_at_300_°C_by": "the products' parting, so this is only a ceiling, and the need to line up can make the real rate far lower"}, "notes_on_the_results": {"doubts": ["In the product an atom bridges the metal and a Si (Si–Cl 2.34 Å, order 0.66), which its formula doesn't show."]}, "run_times": ["search over shapes, conformers and spins, with the learned potential OrbMol-v2, 4 runs (2 to 7 atoms): 10 to 30 s each on 4 vCPUs (AMD EPYC).", "ωB97X-D3(BJ) relaxations and vibrations, and single points in four functionals, in PySCF, 4 runs (4 to 7 atoms): 78 to 558 s each on 8 vCPUs (AMD EPYC, Intel Xeon).", "ωB97X-D3(BJ) relaxations and vibrations, and single points in four functionals, in PySCF (2 atoms): 8 s on 4 vCPUs (AMD EPYC).", "search for a reaction's path, with the learned potential OrbMol-v2 (9 atoms): 157 s on 16 vCPUs (AMD EPYC).", "ωB97X-D3(BJ) single points along a path, in PySCF (9 atoms): 581 s on 16 vCPUs (AMD EPYC).", "ωB97X-D3(BJ) relaxation of a complex, its vibrations, and single points in four functionals, in PySCF (9 atoms): 731 s on 16 vCPUs (AMD EPYC).", "CCSD(T) in a triple-zeta basis, and MP2 in that and a quadruple-zeta one, in PySCF (4 atoms): 117 s on 8 vCPUs (AMD EPYC).", "CCSD(T) in a triple-zeta basis, and MP2 in that and a quadruple-zeta one, in PySCF, 2 runs (2 to 5 atoms): 4 to 143 s each on 4 vCPUs (AMD EPYC).", "CCSD(T) in a triple-zeta basis, and MP2 in that and a quadruple-zeta one, in PySCF (7 atoms): 721 s on 16 vCPUs (AMD EPYC)."]}